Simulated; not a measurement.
{"title": "Ordered monolayers of R–SH (R = octadecyl) on bare MgO(100)", "method": "Plane-wave PAW DFT in VASP 6.6.1, at 0 K with no vibrations. rev-vdW-DF2 relaxed the structures, and r²SCAN+rVV10, optB88-vdW and BEEF-vdW are single points on those. The three vdW-DFs use VASP's recommended PAW datasets at 500 eV, and r²SCAN+rVV10 harder ones at 600 eV. The single points have real-space projectors, a dipole correction and on a metal a finer mesh of k-points than the relaxations. Smearing is Gaussian, of 0.15 eV on a metal and otherwise 0.03, and energies are extrapolated to none. At each density, rigid molecules with extended chains were packed from random starts, the learned potential PET-MAD-S with D3 relaxed and varied the best of those, and DFT relaxed the lowest few. The free molecule is the lowest of up to four conformers, with its chain extended. A second search on the potential began from the lowest arrangements of the heads and their protons that it had found with ethyl tails.", "known_errors": "This kind of calculation missed our marks against measured monolayers, each of which was compared at its measured density, or else at the one with the lowest energy per molecule. For 33 layers the change of work function was off by 0.5 to 0.6 eV (69 to 87%, by the functional), mostly too negative, which is about as poor as guessing one value. Only 8 of those were measured from a clean face, and there rev-vdW-DF2 was off by 0.4 eV (56%). The tilts of 22 were off by 23° (109%), mostly too large. The thicknesses of 13 were off by 18%, and the densities of 18 by 19%, both mostly too small. The energies are unchecked. A second, harder search of 55 random layers found a packing over 0.1 eV lower for 3 of them, by up to 0.3 eV (16%). It moved their changes of work function, which depend strongly on the packing, by about 0.14 eV (12%) on average, and by up to 1.6 eV. Finer k-points moved 16 layers' energies by at most 0.02 eV (0.3% on average). The layer is a perfect crystal with at most three molecules in its cell, on a flat face. So small a cell can space the heads unevenly, which overstates a layer's crowding. A real layer has disordered chains, domains and pinholes, and may rebuild the face, as thiolates do on Cu, Ag and Au by binding adatoms. The search started from the stated form of the head, with acidic protons free to move, so another form may be lower. No barrier to forming the layer, or to its falling apart, was calculated. The energies leave out the entropy that a gas loses on binding, and any solvent, so they don't by themselves say which density forms. ", "face": {"name": "bare MgO(100)", "made": "The slab was cut from the bulk crystal, with 3 planes, of which the lowest is held. Its back is bare and relaxed. It keeps the lattice constants of r²SCAN+rVV10, and was relaxed again in each layer's own cell."}, "molecule": {"formula": "C₁₈H₃₈S", "smiles": "SCCCCCCCCCCCCCCCCCC", "R": "octadecyl"}, "equation": "R–SH → RS* + H*", "notation": "* marks what is on the face, and a negative energy is downhill from the clean face and the gas. The H* is on one of the face's anions. A tilt is from the face's normal, and the thickness runs from the clean face's highest atom to each molecule's highest, both other than H, and is averaged over the cell's molecules. The change of work function is that of the vacuum level over the face, against that under the slab. It leaves out band bending.", "layers": [{"molecules_per_nm²": 4.55, "area_per_molecule_Å²": 22.0, "molecules_in_the_cell": 2, "k_points": "3×3", "energy_of_the_equation_per_molecule_eV": {"rev-vdW-DF2": -2.0, "r²SCAN+rVV10": -2.14, "optB88-vdW": -2.69, "BEEF-vdW": -1.36}, "energy_per_area_in_rev-vdW-DF2_eV_per_nm²": -9.1, "change_of_work_function_eV": {"rev-vdW-DF2": 0.62, "r²SCAN+rVV10": 0.66, "optB88-vdW": 0.64, "BEEF-vdW": 0.72}, "tilt_of_each_tail_degrees": [40, 40], "thickness_Å": 20.4, "gauche_bonds_within_the_cell's_tails": 0, "each_molecule's_bonds_to_the_face_Å": ["S–Mg 2.65", "S–Mg 2.70, S–Mg 2.97"], "packings_relaxed_with_the_potential": 454, "DFT's_other_packings_above_it_eV_per_molecule": [0.0, 0.21], "notes_on_the_results": {"doubts": ["Protons moved as it relaxed. In each cell the molecules have given 1 to the face, where by the equation they give 2. The values are of the relaxed structure."]}}, {"molecules_per_nm²": 3.79, "area_per_molecule_Å²": 26.4, "molecules_in_the_cell": 1, "k_points": "3×4", "energy_of_the_equation_per_molecule_eV": {"rev-vdW-DF2": -1.93, "r²SCAN+rVV10": -2.01, "optB88-vdW": -2.63, "BEEF-vdW": -1.42}, "energy_per_area_in_rev-vdW-DF2_eV_per_nm²": -7.3, "change_of_work_function_eV": {"rev-vdW-DF2": -0.97, "r²SCAN+rVV10": -1.02, "optB88-vdW": -0.97, "BEEF-vdW": -0.96}, "tilt_of_each_tail_degrees": [49], "thickness_Å": 17.7, "gauche_bonds_within_the_cell's_tails": 0, "each_molecule's_bonds_to_the_face_Å": ["S–Mg 2.82"], "packings_relaxed_with_the_potential": 219, "DFT's_other_packings_above_it_eV_per_molecule": [0.01], "doubts": ["Some of these results are doubtful; see the notes after them."], "notes_on_the_results": {"doubts": ["Protons moved as it relaxed. In each cell the molecules have given none to the face, where by the equation they give 1. The values are of the relaxed structure."]}}, {"molecules_per_nm²": 3.25, "area_per_molecule_Å²": 30.8, "molecules_in_the_cell": 2, "k_points": "2×3", "energy_of_the_equation_per_molecule_eV": {"rev-vdW-DF2": -1.98, "r²SCAN+rVV10": -2.12, "optB88-vdW": -2.64, "BEEF-vdW": -1.43}, "energy_per_area_in_rev-vdW-DF2_eV_per_nm²": -6.4, "change_of_work_function_eV": {"rev-vdW-DF2": 0.57, "r²SCAN+rVV10": 0.62, "optB88-vdW": 0.58, "BEEF-vdW": 0.63}, "tilt_of_each_tail_degrees": [56, 57], "thickness_Å": 15.4, "gauche_bonds_within_the_cell's_tails": 0, "each_molecule's_bonds_to_the_face_Å": ["S–Mg 2.80", "S–Mg 2.58"], "packings_relaxed_with_the_potential": 413, "DFT's_other_packings_above_it_eV_per_molecule": [0.05, 0.09], "notes_on_the_results": {"doubts": ["Protons moved as it relaxed. In each cell the molecules have given 1 to the face, where by the equation they give 2. The values are of the relaxed structure."]}}], "between_the_densities": {"molecules_per_nm²_with_the_lowest_energy_per_molecule": {"rev-vdW-DF2": 4.55, "r²SCAN+rVV10": 4.55, "optB88-vdW": 4.55, "BEEF-vdW": 3.25}, "one_density_is_within_0.05_eV_of_the_lowest_in_every_method": true, "energy_of_each_added_molecule_eV": {"from 3.25 to 3.79 per nm²": {"rev-vdW-DF2": -1.7, "r²SCAN+rVV10": -1.4, "optB88-vdW": -2.6, "BEEF-vdW": -1.4}, "from 3.79 to 4.55 per nm²": {"rev-vdW-DF2": -2.4, "r²SCAN+rVV10": -2.8, "optB88-vdW": -3.0, "BEEF-vdW": -1.0}}, "note": "An added molecule's energy is a small difference between two layers, which magnifies their errors several times."}, "structure_of_one_layer": {"molecules_per_nm²": 4.55, "cell_Å": [[-5.933, 2.966, 0.0], [-2.966, -5.933, 0.0], [0.0, 0.0, 48.0]], "atoms_Å": ["Mg -5.95 -0.01 1.04 held", "O -4.47 -1.49 1.00 held", "Mg -4.46 -1.48 3.16", "O -5.96 0.01 3.17", "Mg -5.90 -0.08 5.34", "O -4.42 -1.52 5.25", "Mg -0.02 -0.01 1.04 held", "O -4.47 1.48 1.00 held", "Mg -4.46 1.47 3.16", "O -0.04 -0.02 3.15", "Mg 0.03 0.04 5.23", "O -4.50 1.51 5.28", "Mg -2.98 -0.01 1.04 held", "O -1.50 -1.49 1.00 held", "Mg -1.51 -1.48 3.10", "O -2.97 -0.02 3.17", "Mg -3.05 0.09 5.45", "O -1.45 -1.55 5.42", "Mg -5.95 -2.97 1.04 held", "O -4.47 -4.46 1.00 held", "Mg -4.49 -4.46 3.15", "O -5.95 -2.97 3.14", "Mg -5.96 -2.97 5.29", "O -4.46 -4.47 5.25", "Mg -2.98 -2.97 1.04 held", "O -7.43 -1.49 1.00 held", "Mg -7.42 -1.49 3.13", "O -2.97 -2.96 3.14", "Mg -3.03 -3.03 5.21", "O -7.46 -1.48 5.20", "S -8.40 2.53 7.98", "C -7.42 3.87 8.78", "C -8.17 4.52 9.96", "C -7.30 5.53 10.73", "C -8.01 6.15 11.94", "C -7.12 7.13 12.72", "C -7.82 7.79 13.92", "C -6.92 8.75 14.69", "C -7.61 9.43 15.88", "C -6.70 10.39 16.66", "C -7.39 11.07 17.84", "C -6.47 12.01 18.62", "C -7.16 12.69 19.81", "C -6.25 13.63 20.60", "C -6.95 14.31 21.78", "C -6.05 15.26 22.56", "C -6.72 15.91 23.76", "C -5.81 16.89 24.51", "C -6.47 17.52 25.74", "H -6.47 3.43 9.14", "H -7.17 4.64 8.02", "H -8.51 3.73 10.65", "H -9.07 5.02 9.57", "H -6.96 6.33 10.05", "H -6.38 5.02 11.08", "H -8.35 5.35 12.62", "H -8.92 6.67 11.61", "H -6.22 6.60 13.08", "H -6.76 7.92 12.03", "H -8.72 8.33 13.56", "H -8.20 7.01 14.60", "H -6.54 9.53 14.00", "H -6.02 8.21 15.05", "H -8.50 9.99 15.52", "H -8.00 8.66 16.57", "H -6.30 11.16 15.97", "H -5.81 9.83 17.02", "H -8.27 11.63 17.48", "H -7.79 10.30 18.53", "H -5.59 11.45 18.99", "H -6.07 12.79 17.94", "H -8.05 13.25 19.45", "H -7.57 11.91 20.49", "H -5.85 14.40 19.92", "H -5.38 13.07 20.97", "H -7.35 13.54 22.46", "H -7.84 14.86 21.41", "H -5.15 14.71 22.90", "H -5.67 16.05 21.87", "H -7.64 16.45 23.43", "H -7.07 15.13 24.46", "H -5.48 17.68 23.82", "H -4.89 16.36 24.82", "H -5.79 18.23 26.24", "H -6.74 16.75 26.48", "H -7.39 18.06 25.47", "S -5.89 -1.30 7.75", "C -6.79 -0.68 9.21", "C -5.97 0.39 9.92", "C -6.68 0.99 11.12", "C -5.79 1.98 11.86", "C -6.47 2.64 13.05", "C -5.55 3.60 13.80", "C -6.23 4.27 14.99", "C -5.31 5.22 15.76", "C -6.00 5.89 16.94", "C -5.09 6.84 17.72", "C -5.78 7.52 18.89", "C -4.87 8.46 19.67", "C -5.57 9.13 20.86", "C -4.66 10.08 21.64", "C -5.37 10.73 22.83", "C -4.49 11.68 23.64", "C -5.21 12.32 24.82", "C -4.33 13.28 25.62", "H -7.74 -0.27 8.85", "H -7.01 -1.53 9.88", "H -5.73 1.18 9.19", "H -5.00 -0.05 10.24", "H -7.01 0.19 11.81", "H -7.61 1.50 10.77", "H -5.44 2.76 11.16", "H -4.88 1.45 12.20", "H -7.37 3.19 12.70", "H -6.84 1.86 13.74", "H -4.66 3.05 14.15", "H -5.18 4.37 13.11", "H -6.62 3.49 15.68", "H -7.12 4.82 14.64", "H -4.43 4.66 16.12", "H -4.92 5.99 15.07", "H -6.40 5.12 17.63", "H -6.89 6.45 16.58", "H -4.21 6.28 18.08", "H -4.69 7.61 17.03", "H -6.67 8.07 18.53", "H -6.18 6.74 19.58", "H -3.99 7.90 20.04", "H -4.48 9.24 18.99", "H -5.96 8.35 21.54", "H -6.46 9.69 20.50", "H -4.28 10.86 20.97", "H -3.77 9.52 22.00", "H -6.26 11.27 22.48", "H -5.75 9.93 23.51", "H -3.59 11.14 24.00", "H -4.10 12.48 22.97", "H -5.59 11.52 25.49", "H -6.11 12.86 24.45", "H -4.88 13.74 26.45", "H -3.95 14.09 24.98", "H -3.45 12.76 26.04", "H -1.58 -1.32 6.42", "H -4.61 -1.01 8.18"]}, "run_times": ["rev-vdW-DF2 relaxation of a molecule in VASP, with the learned potential PET-MAD-S choosing the steps, 2 runs (57 atoms): 484 to 577 s each on 32 vCPUs (AMD EPYC).", "single points of a molecule in VASP, in rev-vdW-DF2, optB88-vdW, BEEF-vdW (57 atoms): 556 s on 32 vCPUs (AMD EPYC).", "single points of a molecule in VASP, in r²SCAN+rVV10 (57 atoms): 564 s on 32 vCPUs (AMD EPYC).", "search over packings with the learned potential PET-MAD-S and D3, 12 runs (48 to 156 atoms): 258 to 1,403 s each on 32 vCPUs (AMD EPYC, Intel Xeon).", "rev-vdW-DF2 relaxation in VASP, with the learned potential PET-MAD-S choosing the steps, 8 runs (75 to 156 atoms): 446 to 920 s each on 32 vCPUs (AMD EPYC, Intel Xeon).", "rev-vdW-DF2 relaxation in VASP, with the learned potential PET-MAD-S choosing the steps, 6 runs (18 to 42 atoms): 245 to 624 s each on 16 vCPUs (AMD EPYC).", "single points in VASP, in rev-vdW-DF2, optB88-vdW, BEEF-vdW, 3 runs (75 to 156 atoms): 654 to 892 s each on 32 vCPUs (AMD EPYC).", "single points in VASP, in r²SCAN+rVV10, 6 runs (18 to 156 atoms): 198 to 1,062 s each on 32 vCPUs (AMD EPYC).", "single points in VASP, in rev-vdW-DF2, with spin, 3 runs (75 to 156 atoms): 268 to 700 s each on 32 vCPUs (AMD EPYC).", "single points in VASP, in rev-vdW-DF2, optB88-vdW, BEEF-vdW, 3 runs (18 to 42 atoms): 414 to 561 s each on 16 vCPUs (AMD EPYC).", "search over packings with the learned potential PET-MAD-S and D3, 6 runs (27 to 75 atoms): 100 to 349 s each on 16 vCPUs (AMD EPYC, Intel Xeon)."]}